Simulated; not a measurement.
{"material": "Pm-3m TmAu(111) on P4₁2₁2 TeO₂(101)", "family": "metals on semiconductors and insulators", "design": {"substrate": "TeO2", "film": "TmAu", "fit": 1}, "method": "One abrupt interface between two stoichiometric slabs in vacuum, at 0 K, with the film strained to the substrate. The bulk runs that line the slabs up are on that build too, but HSE06's edges are from an earlier one, and keep the places that they have there against the middle of r²SCAN+rVV10's gap. Indices are on the axes of each space group's standard setting. Each crystal was relaxed beforehand in r²SCAN+rVV10 in VASP. The learned potential PET-MAD ranked its faces and endings, and with D3 chose the arrangement, and but for magnetic metals and some other magnets set the film's thinning and inner displacements and each slab's far face, which DFT holds as they are. On earlier builds of our DFT code (PAW, 480 eV, dipole correction), r²SCAN+rVV10 first relaxed up to 6 Å on each side of the interface, and the same atoms of each slab alone, for up to three pairs of endings. The values are those of the pair with the highest work of separation less the cost of its two cuts, which is the potential's less what the bare slabs gain in DFT. Band edges are those of the unstrained bulk crystals in HSE06, plus any spin–orbit shift, lined up by the atoms' potentials in each slab's middle, and followed to the interface along any field there. The spin–orbit shifts of TeO₂ are from r²SCAN in VASP.", "check_against_measurements": {"summary": "The barriers were compared with published measurements on 249 pairs, whatever face was measured and with a pair's two barriers related by its measured gap, and were 0.45 eV off for electrons and 0.53 for holes (root mean square), with the largest misses on wide gaps. Their differences between two substrates under one metal beat predicting none, though for electrons only narrowly without the gaps of over 5 eV, but those between two metals on one substrate didn't: they were 0.44 eV off against 0.38, though 70% of those measured at 0.2 eV or more had the right sign. The works were compared with those of 62 pairs, mostly from liquid drops on ceramics or glass and then raised by 28% (the median by which the solid metals' calculated surface energies exceed their liquids' measured surface tensions), and were 0.76 J/m² too high on average, most of all on nitrides, SiC and diamond, and their differences were worse than predicting none (1.04 against 0.54 J/m²). The dipole is unchecked. Where two metals' barriers were calculated to differ by 0.65 eV or more, the measured difference was typically a third of that, so a ranking of metals is the calculation's, and may not hold in real contacts. The 25 electron barriers that were calculated at 0.6 eV or less, with 1.5 eV or more for holes, were 0.5 eV too low on average. About a fifth of the library was added after this comparison: most of its magnets, ordered alloys and semimetals, every crystal of over 24 atoms, and those with Pr, Nd or a noble gas. Eleven electron barriers with those metals, seven of them Cr's, were then 0.77 eV off, or 0.43 without Cr on BN, which was 2.2 eV too low. Three more were stopped unfinished.", "properties": {"electron barrier": {"bar": "missed, with an error in a change of substrate of 0.63 eV, against a bar of 0.40 and 1.31 for predicting no change", "least_change_taken_as_resolved": "0.65 eV"}, "hole barrier": {"bar": "missed, with an error in a change of substrate of 0.80 eV, against a bar of 0.40 and 1.71 for predicting no change", "least_change_taken_as_resolved": "0.8 eV"}}, "failed": {"a barrier's change between two metals on one substrate": "an error of 0.44 eV, against a bar of 0.40 and 0.38 for predicting no change", "work of separation": "an error in a change of 1.04 J/m², against a bar of 0.45 and 0.54 for predicting no change"}}, "known_limit": "Against measurements of liquid metals on crystals with a gap, this method's works of separation did worse than predicting no change. They are those of ideal, clean faces, and can be many times the measured ones, above all on diamond, SiC and nitrides.", "warnings": ["Nothing tests how far the two crystals would react in time, or whether this interface could be grown. Other faces, endings or oxygen contents can give very different values."], "caution": "Some of these results are doubtful; see the notes after them.", "substrate": {"formula": "TeO2", "space_group": "P4_12_12", "lattice_lengths_A": [4.776, 4.776, 7.6], "face": "(101)", "cells_in_the_ending": 1, "outer_planes_before_relaxing": "TeO₂, TeO at 0.9 Å, O at 1.2 Å, TeO at 1.7 Å", "on_the_relaxed_bare_face": "each element's outermost atom lies at a depth of 0.0 Å for O and 0.1 Å for Te", "hse06_gap_eV": 4.12, "r2scan_rvv10_gap_without_spin_orbit_coupling_eV": 3.46, "spin_orbit_coupling_included": true, "bare_ionisation_energy_eV": 7.04, "bare_electron_affinity_eV": 2.91}, "film": {"formula": "TmAu", "space_group": "Pm-3m", "lattice_lengths_A": [3.51, 3.51, 3.51], "face": "(111)", "cells_in_the_ending": 1, "outer_planes_before_relaxing": "Tm, Au at 1.0 Å, Tm at 2.0 Å", "on_the_relaxed_bare_face": "each element's outermost atom lies at a depth of 0.0 Å for Tm and 0.9 Å for Au", "note": "The lattice lengths are the unstrained crystal's, and the bare levels the strained film's.", "bare_work_function_eV": 2.73}, "fit": "2 cells of TmAu(111) on 1 of TeO₂(101), with [10-1] along [010], in 42.9 Å² and 84 atoms; the film is strained by +4.4% and −3.8% in the plane and +0.0% along its normal", "values": {"electron_barrier_eV": 0.65, "hole_barrier_eV": 3.47, "work_of_separation_J_per_m2": 4.85, "shortest_distance_across_A": 2.09, "interface_dipole_eV": -0.83}, "standard_errors": {}, "definitions": {"electron_barrier_eV": "The substrate's conduction edge less the Fermi level.", "hole_barrier_eV": "The Fermi level less the substrate's valence edge.", "work_of_separation_J_per_m2": "The energy to part the interface into two relaxed slabs, with the film still strained.", "shortest_distance_across_A": "The shortest distance between an atom of the substrate and one of the film.", "interface_dipole_eV": "How far joining raises the film's levels against the substrate's, from where a common vacuum level puts them."}, "search": ["the learned potential PET-MAD, with D3's dispersion, relaxed 32 placings of 2 pairs of endings, and has a work of separation of 4.31 J/m² for this one", "TeO₂ ends, before relaxing and in one cell of its face, in TeO₂, TeO at 0.9 Å, O at 1.2 Å, TeO at 1.7 Å", "TmAu ends, before relaxing and in one cell of its face, in Tm, Au at 1.0 Å, Tm at 2.0 Å", "the potential has no spin, and was given Y in place of Tm"], "other_endings": [], "bonding": "shortest distance across 2.09 Å (Tm–O, the film's atom first); contacts within 1.17 times their covalent radii and 0.7 Å of both atoms' shortest: Tm–O 16.3 per nm² at 2.09–2.26 Å, Au–Te 2.3 per nm² at 2.73 Å, Tm–Te 2.3 per nm² at 3.14 Å", "structure": {"cell_A": [[4.776, 0.0, 0.0], [0.0, 8.976, 0.0], [0.0, 0.0, 46.08]], "symbols": "Te O O O Te O O Te O O O Te Te O O O Te O O Te O O O Te Te O O O Te O O Te O O O Te Te O O O Te O O Te O O O Te Te O O O Te O O Te O O O Te Au Tm Au Tm Au Tm Au Tm Au Tm Au Tm Au Tm Au Tm Au Tm Au Tm Au Tm Au Tm", "substrate_atoms": 60, "positions_from_the_learned_potential_A": [[4.73, 7.47, 7.06], [0.72, 5.41, 7.2], [3.87, 0.23, 6.96], [4.03, 2.97, 7.46], [2.68, 1.7, 7.79], [3.37, 6.71, 8.14], [1.03, 8.15, 8.55], [0.17, 4.39, 8.68], [1.56, 3.12, 8.94], [1.62, 5.57, 9.83], [3.11, 1.05, 9.52], [2.27, 7.32, 9.82], [4.69, 1.4, 10.97], [0.66, 7.74, 11.13], [4.13, 3.18, 11.18], [3.63, 5.8, 11.69], [2.5, 4.29, 11.99], [3.54, 0.51, 12.19], [1.16, 1.86, 12.61], [0.11, 7.05, 12.82], [1.23, 5.57, 13.1], [1.73, 8.14, 13.63], [3.04, 3.69, 13.69], [2.28, 0.96, 13.83], [4.67, 3.95, 15.02], [0.66, 1.22, 15.16], [4.12, 5.74, 15.22], [3.62, 8.32, 15.75], [2.5, 6.83, 16.03], [3.54, 3.05, 16.24], [1.16, 4.4, 16.66], [0.11, 0.62, 16.86], [1.23, 8.11, 17.15], [1.73, 1.71, 17.67], [3.04, 6.23, 17.74], [2.28, 3.5, 17.87], [4.67, 6.49, 19.07], [0.66, 3.76, 19.2], [4.12, 8.29, 19.27], [3.62, 1.88, 19.79], [2.5, 0.4, 20.08], [3.54, 5.59, 20.28], [1.16, 6.94, 20.7], [0.06, 3.15, 20.87], [1.26, 1.74, 21.26], [1.63, 4.35, 21.74], [3.06, 8.84, 21.79], [2.37, 6.09, 21.88], [0.19, 8.91, 23.26], [1.12, 6.38, 23.77], [4.14, 1.8, 23.71], [3.64, 4.54, 23.47], [2.57, 2.99, 23.78], [3.88, 7.91, 24.45], [1.32, 0.65, 24.64], [4.57, 5.91, 25.03], [0.79, 4.15, 25.37], [0.88, 6.39, 26.73], [2.94, 2.94, 25.72], [3.03, 0.18, 27.31], [0.1, 6.52, 39.12], [2.49, 8.12, 38.52], [0.09, 0.58, 37.22], [0.1, 6.63, 36.29], [2.49, 8.2, 35.51], [0.1, 0.62, 34.18], [0.09, 6.59, 33.32], [2.48, 7.99, 32.32], [0.11, 0.8, 31.25], [0.07, 6.81, 28.72], [2.38, 8.0, 29.66], [0.26, 2.02, 25.96], [2.49, 2.03, 39.12], [0.1, 3.63, 38.52], [2.48, 5.07, 37.22], [2.49, 2.14, 36.29], [0.1, 3.71, 35.51], [2.48, 5.11, 34.18], [2.49, 2.2, 32.88], [0.1, 3.9, 31.82], [2.5, 5.11, 30.12], [2.5, 2.04, 29.74], [0.06, 3.74, 28.87], [2.23, 4.64, 27.02]], "relaxed_positions_A": [[4.73, 7.47, 7.06], [0.72, 5.41, 7.2], [3.87, 0.23, 6.96], [4.03, 2.97, 7.46], [2.68, 1.7, 7.79], [3.37, 6.71, 8.14], [1.03, 8.15, 8.55], [0.17, 4.39, 8.68], [1.56, 3.12, 8.94], [1.62, 5.57, 9.83], [3.11, 1.05, 9.52], [2.27, 7.32, 9.82], [4.69, 1.4, 10.97], [0.66, 7.74, 11.13], [4.13, 3.18, 11.18], [3.63, 5.8, 11.69], [2.5, 4.29, 11.99], [3.54, 0.51, 12.19], [1.16, 1.86, 12.61], [0.11, 7.05, 12.82], [1.23, 5.57, 13.1], [1.73, 8.14, 13.63], [3.04, 3.69, 13.69], [2.28, 0.96, 13.83], [4.67, 3.95, 15.02], [0.66, 1.22, 15.16], [4.12, 5.74, 15.22], [3.62, 8.32, 15.75], [2.5, 6.83, 16.03], [3.54, 3.05, 16.24], [1.16, 4.4, 16.66], [0.11, 0.62, 16.86], [1.23, 8.11, 17.15], [1.73, 1.71, 17.67], [3.04, 6.23, 17.74], [2.28, 3.5, 17.87], [4.67, 6.49, 19.07], [0.66, 3.76, 19.2], [4.12, 8.29, 19.27], [3.62, 1.88, 19.79], [2.5, 0.4, 20.08], [3.54, 5.59, 20.28], [1.16, 6.94, 20.7], [0.09, 3.21, 20.91], [1.22, 1.73, 21.25], [1.71, 4.31, 21.72], [3.05, 8.69, 21.75], [2.29, 6.09, 21.93], [-0.0, 9.19, 23.05], [0.84, 6.4, 23.44], [3.76, 1.88, 23.0], [3.88, 4.37, 23.95], [2.43, 2.88, 24.06], [3.81, 8.48, 24.47], [1.04, 1.21, 24.51], [4.83, 5.66, 25.03], [1.47, 4.47, 25.47], [-0.5, 4.57, 27.53], [3.11, 2.4, 25.78], [1.99, -1.16, 26.86], [-0.18, 4.91, 38.62], [2.21, 6.51, 38.02], [-0.18, -1.02, 36.72], [-0.18, 5.03, 35.78], [2.21, 6.6, 35.01], [-0.18, -0.98, 33.68], [-0.17, 4.77, 32.56], [2.21, 6.4, 31.96], [-0.2, -0.94, 30.83], [-0.2, 5.08, 29.54], [2.18, 6.53, 29.25], [-0.34, 0.68, 26.16], [2.21, 0.43, 38.62], [-0.18, 2.03, 38.02], [2.21, 3.47, 36.72], [2.21, 0.54, 35.78], [-0.18, 2.11, 35.01], [2.21, 3.51, 33.68], [2.2, 0.42, 32.6], [-0.19, 1.97, 31.73], [2.19, 3.52, 30.56], [2.21, 0.48, 29.53], [-0.08, 2.07, 28.87], [2.34, 3.8, 27.37]], "largest_force_eV_per_A": 0.023}, "notes_on_the_results": {"warnings": ["The joined cell has rearranged, moving an atom of O in TeO₂ by 3.6 Å and an atom of Tm in TmAu by 2.2 Å, and another search could end elsewhere.", "The crystals have begun to react or mix, and the values include that. These atoms have lost at least half of their shortest bonds to their own crystal, and are bonded to the other: 2 O of TeO₂ (from Te to Tm), 1 Te of TeO₂ (from O to Au) and 1 Tm of TmAu (from Au to O).", "In the joined cell, through much of the slab of TmAu, some distances between neighbours have changed by about 0.3 Å beyond any strain, so it may no longer have the structure that is named.", "The 4f electrons of Tm are held in the core, as for a trivalent atom. The earlier builds, which ran the first relaxations and any first HSE06 run, had pslibrary's PAW files with an added f projector that was set by agreement with VASP."]}, "run_times": ["structure search with the learned potential PET-MAD and D3 (84 atoms): 332 s on 16 vCPUs (AMD EPYC).", "r²SCAN+rVV10 potentials and edges of a bulk crystal in our DFT code (12 atoms): 5 s on 16 vCPUs (AMD EPYC).", "HSE06 band edges of a bulk crystal in our DFT code (12 atoms): 10 s on 16 vCPUs (AMD EPYC).", "r²SCAN+rVV10 relaxation of a slab in our DFT code, 4 runs (24 to 84 atoms): 40 to 699 s each on 16 vCPUs (AMD EPYC).", "r²SCAN+rVV10 single point of a slab in our DFT code, 3 runs (24 to 84 atoms): 35 to 187 s each on 16 vCPUs (AMD EPYC).", "r²SCAN+rVV10 single point of a slab in our DFT code (84 atoms): 497 s on 16 vCPUs (Intel Xeon).", "r²SCAN+rVV10 single point of a slab in our DFT code, 2 runs (24 to 60 atoms): 144 to 186 s each on 8 vCPUs (Intel Xeon).", "potentials and band edges of a bulk crystal in our DFT code, in r²SCAN+rVV10 (12 atoms): 4 s on 16 vCPUs (AMD EPYC).", "HSE06 band edges of TeO₂, at listed points and over the zone, in our DFT code (12 atoms): 17 s on 16 vCPUs (AMD EPYC)."]}